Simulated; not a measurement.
{"material": "Fd-3m Ca₂Nb₂O₇(110) on Fm-3m PbS(110)", "family": "junctions of semiconductors and insulators", "design": {"substrate": "PbS", "film": "Ca2Nb2O7", "fit": 1}, "method": "One abrupt interface between two stoichiometric slabs in vacuum, at 0 K, with the film strained to the substrate. Indices are on the axes of each space group's standard setting. Each crystal was relaxed beforehand in r²SCAN+rVV10 in VASP. The learned potential PET-MAD ranked its faces and endings, and with D3 chose the arrangement, and but for magnetic metals and some other magnets set the film's thinning and inner displacements and each slab's far face, which DFT holds as they are. r²SCAN+rVV10 in our DFT code (PAW, 480 eV, dipole correction) relaxed up to 6 Å on each side of the interface, and the same atoms of each slab alone, for up to three pairs of endings. The values are those of the pair with the highest work of separation less the cost of its two cuts, which is the potential's less what the bare slabs gain in DFT. Band edges are those of the unstrained bulk crystals in HSE06, plus any spin–orbit shift, lined up by the atoms' potentials in each slab's middle, and followed to the interface along any field there. The spin–orbit shifts of PbS are HSE06's own, on that build. They're how far the whole zone's edges move, against the mean potential, when the coupling is turned on. The spin–orbit shifts of Ca₂Nb₂O₇ are from r²SCAN in VASP.", "check_against_measurements": {"summary": "The valence offsets were compared with published measurements on 103 pairs, whatever face was measured, and the conduction offsets on 40, many of them derived from measured gaps. They were 0.91 and 0.93 eV off (root mean square). Half of the valence offsets were within 0.38 eV, but 19 missed by over 1 eV, and the worst by 3.9 eV. Sorted afterwards, those with a face that is said to be made neutral by a partly filled plane, or with a warning of a field, did no better than predicting no change, and those with a gap of over 6 eV were about 1.2 eV off. The work and the dipole are unchecked. About a fifth of the library was added after this comparison: most of its magnets, ordered alloys and semimetals, every crystal of over 24 atoms, and those with Pr, Nd or a noble gas.", "properties": {"valence offset": {"bar": "missed, with a mean error in a change of 0.92 eV, against a bar of 0.35 and 1.76 for predicting no change", "least_change_taken_as_resolved": "0.95 eV"}, "conduction offset": {"bar": "missed, with a mean error in a change of 0.70 eV, against a bar of 0.35 and 1.42 for predicting no change", "least_change_taken_as_resolved": "0.95 eV"}}}, "known_limit": "Our DFT code often warns that a k-mesh, which is shifted off Γ, lacks the crystal's symmetry. For 107 bulk crystals with that warning, the HSE06 gaps were within 0.1 eV of VASP's. Its effect on the slabs is untested.", "warnings": ["Nothing tests how far the two crystals would react in time, or whether this interface could be grown. Other faces, endings or oxygen contents can give very different values."], "caution": "Some of these results are doubtful; see the notes after them.", "substrate": {"formula": "PbS", "space_group": "Fm-3m", "lattice_lengths_A": [5.944, 5.944, 5.944], "face": "(110)", "cells_in_the_ending": 1, "outer_planes_before_relaxing": "PbS, PbS at 2.1 Å", "on_the_relaxed_bare_face": "each element's outermost atom lies at a depth of 0.0 Å for Pb and 0.1 Å for S", "hse06_gap_eV": 0.3, "r2scan_rvv10_gap_without_spin_orbit_coupling_eV": 0.59, "spin_orbit_coupling_included": true, "bare_ionisation_energy_eV": 4.57, "bare_electron_affinity_eV": 4.26}, "film": {"formula": "Ca2Nb2O7", "space_group": "Fd-3m", "lattice_lengths_A": [10.415, 10.415, 10.415], "face": "(110)", "cells_in_the_ending": 1, "outer_planes_before_relaxing": "O₂, CaNb at 0.4 Å, O₂ at 0.8 Å, Ca₂Nb₂O₆ at 2.3 Å (the cut goes through a plane of O₄, and leaves it partly filled, with O₂)", "on_the_relaxed_bare_face": "each element's outermost atom lies at a depth of 0.0 Å for O, 0.5 Å for Ca and 0.5 Å for Nb", "note": "The lattice lengths are the unstrained crystal's, and the bare levels the strained film's.", "hse06_gap_eV": 2.93, "r2scan_rvv10_gap_without_spin_orbit_coupling_eV": 2.0, "spin_orbit_coupling_included": true, "bare_ionisation_energy_eV": 6.03, "bare_electron_affinity_eV": 3.1}, "fit": "1 cell of Ca₂Nb₂O₇(110) on 3 of PbS(110), with [1-10] along [1-1-2], in 75.0 Å² and 176 atoms; the film is strained by −1.1% and −1.1% in the plane and +0.8% along its normal", "values": {"valence_offset_eV": -2.45, "conduction_offset_eV": 0.17, "work_of_separation_J_per_m2": 0.52, "shortest_distance_across_A": 2.24, "interface_dipole_eV": -0.99, "alignment": "straddling (type I), with the lower conduction edge in PbS and the higher valence edge in PbS"}, "standard_errors": {}, "definitions": {"valence_offset_eV": "The film's valence edge less the substrate's.", "conduction_offset_eV": "The film's conduction edge less the substrate's.", "work_of_separation_J_per_m2": "The energy to part the interface into two relaxed slabs, with the film still strained.", "shortest_distance_across_A": "The shortest distance between an atom of the substrate and one of the film.", "interface_dipole_eV": "How far joining raises the film's levels against the substrate's, from where a common vacuum level puts them."}, "search": ["the learned potential PET-MAD, with D3's dispersion, relaxed 32 placings, and has a work of separation of 0.64 J/m² for this one", "PbS ends, before relaxing and in one cell of its face, in PbS, PbS at 2.1 Å", "Ca₂Nb₂O₇ ends, before relaxing and in one cell of its face, in O₂, CaNb at 0.4 Å, O₂ at 0.8 Å, Ca₂Nb₂O₆ at 2.3 Å (the cut goes through a plane of O₄, and leaves it partly filled, with O₂)"], "other_endings": [], "bonding": "shortest distance across 2.24 Å (O–Pb, the film's atom first); contacts within 1.17 times their covalent radii and 0.7 Å of both atoms' shortest: O–Pb 1.3 per nm² at 2.24 Å, Nb–S 1.3 per nm² at 2.33 Å, Ca–Pb 2.7 per nm² at 3.40–3.69 Å", "structure": {"cell_A": [[4.203, 5.944, 0.0], [-8.407, 5.944, 0.0], [0.0, 0.0, 56.0]], "symbols": "Pb S Pb S Pb S Pb S Pb S Pb S Pb S Pb S Pb S Pb S Pb S Pb S Pb S Pb S Pb S Pb S Pb S Pb S Pb S Pb S Pb S Pb S Pb S Pb S Pb S Pb S Pb S Pb S Pb S Pb S Pb S Pb S Pb S O O Ca Nb O O Ca Ca Nb Nb O O O O O O O O O O Ca Ca Nb Nb O O O O Ca Ca Nb Nb O O O O O O O O O O Ca Ca Nb Nb O O O O Ca Ca Nb Nb O O O O O O O O O O Ca Ca Nb Nb O O O O Ca Ca Nb Nb O O O O O O O O O O Ca Ca Nb Nb O O O O Ca Ca Nb Nb O O O O O O O O Ca Nb O O", "substrate_atoms": 66, "positions_from_the_learned_potential_A": [[-4.2, 6.17, 6.9], [-4.21, 8.83, 6.97], [-2.1, 8.96, 8.82], [-2.1, 5.98, 8.75], [-4.2, 6.03, 11.12], [-4.2, 8.81, 11.15], [-2.1, 8.92, 13.14], [-2.1, 5.94, 13.14], [-4.2, 5.94, 15.24], [-4.2, 8.92, 15.24], [-2.1, 8.92, 17.35], [-2.1, 5.94, 17.35], [-4.2, 5.94, 19.45], [-4.2, 8.92, 19.45], [-2.1, 8.92, 21.55], [-2.1, 5.94, 21.55], [-4.19, 6.01, 23.67], [-4.21, 8.92, 23.55], [-1.96, 8.85, 25.87], [-2.22, 5.95, 25.8], [-4.13, 5.69, 27.67], [-4.29, 9.09, 27.81], [0.0, 0.22, 6.9], [-0.0, 2.88, 6.97], [2.1, 3.02, 8.82], [-6.3, 5.98, 8.75], [-0.0, 0.08, 11.12], [0.0, 2.87, 11.15], [2.1, 2.97, 13.14], [-6.3, 5.94, 13.14], [0.0, 0.0, 15.24], [-0.0, 2.97, 15.24], [-6.3, 8.92, 17.35], [-6.3, 5.94, 17.35], [0.0, 0.0, 19.45], [-0.0, 2.97, 19.45], [2.1, 2.97, 21.55], [-6.3, 5.94, 21.55], [-4.23, 11.85, 23.6], [0.02, 2.97, 23.56], [1.95, 3.08, 25.85], [-6.18, 5.96, 25.8], [-0.06, 0.22, 27.51], [-0.09, 2.98, 27.73], [0.0, 6.17, 6.9], [-0.0, 8.83, 6.97], [-2.1, 3.02, 8.82], [2.1, 5.98, 8.75], [-0.0, 6.03, 11.12], [0.0, 8.81, 11.15], [-2.1, 2.97, 13.14], [2.1, 5.94, 13.14], [-0.0, 5.94, 15.24], [-4.2, 2.97, 15.24], [-2.1, 2.97, 17.35], [2.1, 5.94, 17.35], [-0.0, 5.94, 19.45], [-4.2, 2.97, 19.45], [-2.1, 2.97, 21.55], [2.1, 5.94, 21.55], [-0.03, 5.96, 23.67], [-0.07, 8.88, 23.59], [-2.12, 3.0, 25.88], [2.15, 5.98, 25.74], [0.81, 5.47, 29.63], [-4.17, 3.02, 27.78], [2.02, 2.96, 49.1], [3.75, 5.4, 49.1], [-6.66, 6.47, 48.59], [-4.77, 9.59, 48.61], [-2.65, 9.77, 48.36], [-4.23, 7.53, 48.36], [2.76, 6.54, 46.93], [0.61, 3.51, 46.93], [-1.58, 9.45, 46.83], [-3.58, 6.63, 46.83], [0.79, 1.2, 46.83], [0.85, 5.61, 46.65], [-1.85, 7.53, 46.97], [-4.81, 5.16, 47.26], [-5.16, 9.86, 46.8], [-1.74, 2.99, 46.84], [-2.7, 9.93, 45.43], [-0.12, 8.99, 45.58], [-2.65, 5.4, 45.58], [-4.4, 7.52, 45.43], [-0.36, 6.47, 45.06], [-6.81, 6.57, 44.86], [-4.68, 9.52, 44.91], [-2.43, 3.48, 45.23], [1.96, 3.05, 44.58], [-0.6, 3.9, 44.56], [-2.23, 1.61, 44.56], [3.64, 5.42, 44.58], [-3.57, 6.51, 43.14], [-1.46, 9.48, 43.15], [0.64, 3.54, 43.15], [2.74, 6.51, 43.14], [-1.45, 7.24, 43.15], [-5.68, 5.77, 43.15], [0.17, 1.63, 43.14], [1.1, 5.44, 43.15], [-3.09, 3.94, 43.15], [-4.05, 9.07, 43.15], [-0.65, 3.95, 41.71], [1.92, 3.12, 41.71], [3.55, 5.43, 41.71], [-2.28, 1.64, 41.71], [-6.72, 6.51, 41.29], [-0.41, 6.51, 41.29], [-2.52, 3.54, 41.29], [-4.62, 9.48, 41.29], [-4.38, 3.12, 40.87], [-2.75, 9.89, 40.87], [-4.38, 7.58, 40.87], [-2.75, 5.43, 40.87], [2.74, 6.51, 39.43], [0.64, 3.54, 39.43], [-1.47, 9.48, 39.44], [-3.57, 6.51, 39.43], [0.65, 1.3, 39.43], [0.63, 5.77, 39.43], [-1.93, 7.58, 39.43], [-5.21, 5.44, 39.44], [-5.19, 9.89, 39.43], [-1.95, 3.13, 39.43], [-2.75, 9.89, 38.0], [-4.38, 3.12, 38.0], [-2.75, 5.43, 38.0], [-4.38, 7.58, 38.0], [-0.42, 6.51, 37.58], [-6.72, 6.51, 37.58], [-4.62, 9.48, 37.58], [-2.51, 3.53, 37.58], [1.92, 3.12, 37.15], [-0.64, 3.94, 37.16], [-2.28, 1.64, 37.15], [3.55, 5.43, 37.16], [-3.48, 6.43, 35.84], [-1.35, 9.42, 35.81], [0.6, 3.6, 35.78], [2.76, 6.59, 35.79], [-1.36, 7.17, 35.61], [-5.58, 5.7, 35.82], [0.22, 1.62, 35.74], [1.17, 5.4, 35.72], [-3.0, 3.87, 35.69], [-3.94, 9.02, 35.73], [-0.56, 3.93, 34.27], [1.98, 3.05, 34.34], [3.64, 5.41, 34.35], [1.94, 7.47, 34.25], [-6.72, 6.51, 34.16], [-0.38, 6.49, 33.72], [-2.4, 3.41, 33.58], [-4.66, 9.52, 33.98], [-4.26, 3.03, 33.16], [-2.6, 9.95, 33.52], [-4.38, 7.42, 33.55], [-2.57, 5.35, 33.16], [2.93, 6.41, 32.19], [0.75, 3.33, 32.26], [-1.63, 9.52, 32.03], [-3.59, 6.64, 32.1], [-7.53, 7.03, 32.16], [0.79, 5.59, 31.8], [-1.91, 7.6, 31.81], [-4.78, 5.17, 31.56], [-5.04, 9.81, 32.15], [-1.59, 2.86, 32.05], [-2.81, 10.02, 30.63], [-4.41, 7.59, 30.65], [-6.55, 6.54, 30.38], [-4.82, 9.56, 30.09], [1.78, 3.15, 30.12], [3.25, 5.5, 29.92]], "relaxed_positions_A": [[-4.2, 6.17, 6.9], [-4.21, 8.83, 6.97], [-2.1, 8.96, 8.82], [-2.1, 5.98, 8.75], [-4.2, 6.03, 11.12], [-4.2, 8.81, 11.15], [-2.1, 8.92, 13.14], [-2.1, 5.94, 13.14], [-4.2, 5.94, 15.24], [-4.2, 8.92, 15.24], [-2.1, 8.92, 17.35], [-2.1, 5.94, 17.35], [-4.2, 5.94, 19.45], [-4.2, 8.92, 19.45], [-2.1, 8.92, 21.55], [-2.1, 5.94, 21.55], [-4.19, 6.02, 23.62], [-4.21, 8.95, 23.6], [-1.95, 8.86, 25.83], [-2.23, 5.98, 25.83], [-4.17, 5.74, 27.66], [-4.27, 9.09, 27.82], [0.0, 0.22, 6.9], [-0.0, 2.88, 6.97], [2.1, 3.02, 8.82], [-6.3, 5.98, 8.75], [-0.0, 0.08, 11.12], [0.0, 2.87, 11.15], [2.1, 2.97, 13.14], [-6.3, 5.94, 13.14], [0.0, 0.0, 15.24], [0.0, 2.97, 15.24], [-6.3, 8.92, 17.35], [-6.3, 5.94, 17.35], [0.0, 0.0, 19.45], [0.0, 2.97, 19.45], [2.1, 2.97, 21.55], [-6.3, 5.94, 21.55], [-4.21, 11.85, 23.58], [0.0, 3.02, 23.6], [1.96, 3.12, 25.77], [-6.2, 5.99, 25.74], [-0.0, 0.29, 27.48], [-0.07, 3.05, 27.72], [0.0, 6.17, 6.9], [-0.0, 8.83, 6.97], [-2.1, 3.02, 8.82], [2.1, 5.98, 8.75], [-0.0, 6.03, 11.12], [0.0, 8.81, 11.15], [-2.1, 2.97, 13.14], [2.1, 5.94, 13.14], [0.0, 5.94, 15.24], [-4.2, 2.97, 15.24], [-2.1, 2.97, 17.35], [2.1, 5.94, 17.35], [0.0, 5.94, 19.45], [-4.2, 2.97, 19.45], [-2.1, 2.97, 21.55], [2.1, 5.94, 21.55], [-0.02, 5.96, 23.6], [-0.05, 8.9, 23.62], [-2.15, 3.04, 25.89], [2.17, 6.01, 25.82], [0.78, 5.43, 29.55], [-4.21, 3.08, 27.84], [2.03, 2.92, 49.09], [3.76, 5.37, 49.09], [-6.64, 6.43, 48.58], [-4.75, 9.55, 48.6], [-2.63, 9.74, 48.35], [-4.22, 7.49, 48.35], [2.77, 6.51, 46.92], [0.62, 3.47, 46.92], [-1.57, 9.42, 46.82], [-3.56, 6.59, 46.82], [0.81, 1.16, 46.82], [0.87, 5.58, 46.64], [-1.84, 7.5, 46.96], [-4.8, 5.13, 47.25], [-5.14, 9.83, 46.79], [-1.73, 2.95, 46.83], [-2.68, 9.89, 45.42], [-0.1, 8.96, 45.57], [-2.63, 5.37, 45.58], [-4.38, 7.49, 45.42], [-0.35, 6.44, 45.05], [-6.79, 6.53, 44.85], [-4.67, 9.49, 44.9], [-2.42, 3.44, 45.22], [1.98, 3.01, 44.57], [-0.59, 3.87, 44.55], [-2.21, 1.57, 44.55], [3.65, 5.38, 44.57], [-3.55, 6.47, 43.14], [-1.44, 9.45, 43.14], [0.65, 3.5, 43.14], [2.76, 6.47, 43.14], [-1.44, 7.21, 43.14], [-5.66, 5.74, 43.14], [0.19, 1.6, 43.13], [1.11, 5.4, 43.14], [-3.07, 3.91, 43.14], [-4.03, 9.03, 43.14], [-0.63, 3.91, 41.7], [1.94, 3.09, 41.71], [3.57, 5.4, 41.7], [-2.26, 1.6, 41.7], [-6.7, 6.47, 41.28], [-0.4, 6.47, 41.28], [-2.5, 3.5, 41.28], [-4.6, 9.44, 41.28], [-4.37, 3.08, 40.86], [-2.73, 9.85, 40.86], [-4.36, 7.55, 40.86], [-2.74, 5.4, 40.86], [2.75, 6.47, 39.42], [0.66, 3.5, 39.43], [-1.45, 9.45, 39.43], [-3.55, 6.47, 39.42], [0.66, 1.27, 39.42], [0.64, 5.74, 39.42], [-1.91, 7.54, 39.42], [-5.19, 5.4, 39.43], [-5.17, 9.85, 39.43], [-1.93, 3.09, 39.42], [-2.73, 9.86, 37.99], [-4.37, 3.09, 37.99], [-2.74, 5.4, 37.99], [-4.36, 7.55, 37.99], [-0.4, 6.47, 37.57], [-6.7, 6.47, 37.57], [-4.6, 9.45, 37.57], [-2.5, 3.5, 37.57], [1.94, 3.08, 37.14], [-0.63, 3.91, 37.15], [-2.26, 1.6, 37.14], [3.57, 5.4, 37.15], [-3.46, 6.38, 35.78], [-1.32, 9.39, 35.75], [0.62, 3.57, 35.75], [2.77, 6.56, 35.75], [-1.35, 7.15, 35.62], [-5.58, 5.68, 35.8], [0.23, 1.58, 35.74], [1.16, 5.39, 35.73], [-3.0, 3.85, 35.71], [-3.94, 8.99, 35.74], [-0.56, 3.88, 34.27], [1.98, 3.02, 34.34], [3.64, 5.38, 34.34], [1.95, 7.45, 34.25], [-6.72, 6.48, 34.13], [-0.38, 6.47, 33.7], [-2.42, 3.41, 33.56], [-4.64, 9.48, 33.94], [-4.28, 2.99, 33.22], [-2.6, 9.9, 33.49], [-4.36, 7.41, 33.53], [-2.57, 5.34, 33.21], [2.9, 6.38, 32.14], [0.75, 3.32, 32.23], [-1.61, 9.48, 31.99], [-3.58, 6.61, 32.06], [-7.54, 7.01, 32.15], [0.75, 5.56, 31.79], [-1.9, 7.56, 31.81], [-4.75, 5.12, 31.56], [-5.05, 9.79, 32.15], [-1.63, 2.86, 32.03], [-2.81, 9.99, 30.65], [-4.42, 7.57, 30.67], [-6.58, 6.53, 30.34], [-4.83, 9.55, 30.03], [1.78, 3.12, 30.12], [3.25, 5.48, 29.94]], "largest_force_eV_per_A": 0.071}, "notes_on_the_results": {"warnings": ["Spin–orbit coupling may close or invert PbS's gap, so its edges may be out by a few tenths of an eV.", "Ca₂Nb₂O₇'s bare levels, and so the dipole, are those of its partly filled plane, and may be far from a real surface's. So may the line-up, where the crystals hardly bond.", "The joined cell has rearranged, moving an atom of Pb in PbS by 1.9 Å, and another search could end elsewhere.", "The crystals have begun to react or mix, and the values include that. These atoms have lost at least half of their shortest bonds to their own crystal, and are bonded to the other: 1 Pb of PbS (from S to O).", "The comparison with measurements had no search of the whole zone, and took every spin–orbit shift from r²SCAN, so it doesn't test how the edges of PbS are found here."]}, "run_times": ["structure search with the learned potential PET-MAD and D3 (176 atoms): 488 s on 16 vCPUs (AMD EPYC).", "r²SCAN+rVV10 potentials and edges of a bulk crystal in our DFT code, 2 runs (2 to 22 atoms): 5 to 12 s each on 16 vCPUs (AMD EPYC).", "HSE06 band edges of a bulk crystal in our DFT code (2 atoms): 8 s on 16 vCPUs (AMD EPYC).", "HSE06 band edges of a bulk crystal in our DFT code (22 atoms): 11 s on 60 vCPUs (AMD EPYC).", "r²SCAN+rVV10 relaxation of a slab in our DFT code, 3 runs (66 to 176 atoms): 60 to 401 s each on 16 vCPUs (Intel Xeon).", "r²SCAN+rVV10 single point of a slab in our DFT code, 3 runs (66 to 176 atoms): 31 to 265 s each on 16 vCPUs (AMD EPYC, Intel Xeon).", "HSE06 band edges of PbS, at listed points and over the zone, in our DFT code (2 atoms): 9 s on 16 vCPUs (AMD EPYC).", "HSE06 band edges of PbS over the zone, without and with spin–orbit coupling, each started from r²SCAN, in our DFT code (2 atoms): 54 s on 16 vCPUs (Intel Xeon).", "HSE06 band edges of Ca₂Nb₂O₇, at listed points and over the zone, in our DFT code (22 atoms): 20 s on 16 vCPUs (AMD EPYC)."]}